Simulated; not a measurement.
{"formula": "PdNb4Se8", "space_group": "P6_3/mmc", "property": "plasma frequency and Fermi velocity", "method": {"name": "r²SCAN", "program": "The DFT code and BoltzTraP2 26.3.1", "known_error": "In our tests on 28 metals, its plasma frequencies missed the measured ones by 13% in the median and were mostly too high, most of all in the magnets Fe and FeSn, at 1.7 and 2.6 times the measured."}, "notes": ["BoltzTraP2 interpolated the bands from 84 irreducible k-points. The sums over the Fermi surface are at 300 K, without spin–orbit coupling. The plasma frequency is Drude's, unscreened. All electrons are taken to have one mean free path λ, which isn't calculated. Correlations that make electrons heavier are left out."], "structure": {"cell": {"a": 7.005, "c": 12.871}, "sites": [["Pd", "2a", 0, 0, 0], ["Nb", "2b", 0, 0, 0.25], ["Nb", "6h", 0.4891, 0.9782, 0.25], ["Se", "4f", "1/3", "2/3", 0.1135], ["Se", "12k", 0.1694, 0.3388, 0.6249]], "relaxed_in": "r²SCAN", "starting_structure": "a guess, made by putting other elements into another crystal's structure, and relaxing or resizing it with learned potentials"}, "values": {"plasma_frequency_eV": 1.85, "rms_fermi_velocity_1e5_m_per_s": 1.99, "resistivity_times_mean_free_path_1e-16_ohm_m2": 30.1, "lowest_plasma_frequency_eV": 1.79, "highest_plasma_frequency_eV": 1.95, "resistivity_times_mean_free_path_along_best_axis_1e-16_ohm_m2": 28.3, "resistivity_times_mean_free_path_along_worst_axis_1e-16_ohm_m2": 31.1}, "ground_state": {"method": "r²SCAN", "program": "dft", "energy_above_hull_meV_per_atom": 0, "magnetic_order": "none"}, "notes_on_the_results": {"notes": ["The plasma frequency is 1.79 eV in the ab plane and 1.95 along c, with a root mean square of 1.85. On their own k-mesh, these sums have 0.69 states per eV and atom at the Fermi level.", "The resistivity times λ is 31.1 × 10⁻¹⁶ Ω m² in the ab plane and 28.3 along c, with a harmonic mean of 30.1."]}, "run_times": {"this_property": ["r²SCAN single point with band energies, 5 runs (26 atoms, 108 k-points): from 16 s (bands at 24 k-points) to 3.6 min (bands at 320 k-points) on 16 vCPUs, summing to 6.6 min.", "BoltzTraP2, band interpolation and Boltzmann transport, 3 runs (26 atoms, 9 bands): from 2 s (24 irreducible k-points) to 3 s (84 irreducible k-points) on 4 vCPUs (Intel Xeon), summing to 7 s.", "Together these used 1.8 vCPU-hours."]}}